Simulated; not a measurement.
{"material": "amorphous La₅₈Si₄₂ oxide", "family": "silicate, aluminate and oxynitride glasses", "design": {"Al": 0, "Mg": 0, "Sr": 0, "La": 58, "Y": 0, "Sc": 0, "Ta": 0, "Ti": 0, "nitrogen": 0}, "nominal_atomic_percent": {"La": 21.4, "Si": 15.5, "O": 63.1}, "method": "One small cell of this glass, which a learned potential quenched from the melt. r²SCAN in the DFT code relaxed the atoms without spin, in a cell whose volume the potential had set, and HSE06 was run on the result. A gap lies between a cell's highest filled and lowest empty levels at Γ, so tail and defect states count. The formation energy is from the elements' crystals and O₂ and N₂ molecules, with no correction. The quench is many orders of magnitude faster than any real melt's, and the glass has no hydrogen or pores, so a deposited film may be denser or lighter. This composition may crystallise or unmix when it is really melted.", "check_against_measurements": "None of these values has been checked against measurements.", "atoms_in_the_cell": {"La": 18, "O": 53, "Si": 13}, "shows_crystalline_order": false, "formation_energy_ev_per_atom": -3.428, "r2scan_gap_ev": 4.444, "hse06_gap_ev": 5.583, "relaxation": {"converged": true, "steps": 6, "energy_change_ev": -0.114, "largest_force_left_ev_per_angstrom": 0.036}, "structure_from_the_learned_potential": {"cubic_cell_side_angstrom": 10.781, "positions_angstrom": {"La": [[3.819, 2.033, 3.081], [7.812, 7.691, 1.945], [0.632, 9.574, 1.988], [5.797, 4.449, 7.149], [8.225, 4.334, 0.421], [1.485, 5.879, 9.359], [2.695, 2.105, 7.768], [7.488, 0.918, 2.068], [10.327, 10.728, 7.158], [0.125, 7.207, 5.401], [7.435, 9.389, 5.136], [5.313, 6.562, 10.502], [0.278, 2.088, 10.711], [10.765, 3.091, 3.634], [6.064, 10.673, 8.752], [3.069, 6.44, 2.881], [8.719, 7.415, 8.466], [9.912, 3.81, 7.42]], "O": [[4.456, 2.751, 0.279], [9.64, 1.928, 5.669], [6.068, 4.389, 9.664], [5.268, 8.417, 4.654], [6.196, 2.893, 2.662], [3.447, 8.423, 6.632], [8.27, 9.7, 3.038], [0.832, 9.437, 4.929], [7.699, 5.911, 6.708], [2.186, 3.253, 4.433], [9.22, 9.731, 9.052], [6.523, 5.43, 1.872], [1.579, 0.841, 6.145], [2.951, 8.879, 2.238], [5.041, 10.752, 2.334], [2.28, 3.565, 9.731], [7.305, 1.136, 4.572], [0.366, 7.462, 3.027], [2.216, 2.797, 1.445], [3.845, 3.797, 6.281], [5.351, 8.297, 8.626], [3.801, 6.254, 8.343], [6.822, 4.816, 4.49], [5.303, 8.004, 1.657], [9.467, 2.749, 1.768], [9.548, 4.923, 5.085], [10.045, 4.19, 9.751], [4.425, 4.6, 3.347], [2.693, 8.41, 9.183], [9.301, 8.628, 6.481], [10.63, 6.371, 7.805], [5.438, 10.213, 6.522], [2.325, 5.889, 5.101], [5.159, 2.271, 8.507], [9.398, 5.866, 1.752], [7.973, 0.426, 6.986], [6.945, 2.017, 10.496], [3.413, 10.402, 4.819], [8.248, 7.09, 4.34], [1.007, 6.714, 0.642], [0.254, 1.797, 8.438], [7.534, 3.016, 6.696], [0.982, 5.025, 2.666], [7.346, 9.899, 0.1], [1.482, 0.729, 3.411], [1.611, 10.475, 10.678], [4.212, 9.749, 0.081], [1.367, 4.09, 6.825], [3.455, 0.099, 8.731], [7.556, 6.624, 10.323], [3.438, 5.213, 0.637], [9.673, 0.312, 0.636], [9.626, 8.535, 0.585]], "Si": [[0.167, 6.222, 1.944], [5.667, 2.824, 9.951], [4.4, 9.352, 5.625], [8.011, 1.677, 5.905], [1.798, 10.726, 4.82], [2.894, 9.932, 9.894], [8.964, 9.84, 10.652], [3.084, 3.652, 0.372], [4.414, 9.391, 1.698], [8.088, 5.682, 5.11], [6.015, 4.451, 3.072], [2.452, 4.35, 5.609], [3.874, 7.868, 8.098]]}}, "structure_relaxed_by_dft": {"cubic_cell_side_angstrom": 10.781, "positions_angstrom": {"La": [[3.819, 2.02, 3.107], [7.815, 7.693, 1.969], [0.638, 9.556, 1.933], [5.789, 4.469, 7.142], [8.212, 4.324, 0.455], [1.535, 5.849, 9.316], [2.674, 2.079, 7.76], [7.49, 0.914, 2.05], [10.328, 10.722, 7.154], [0.05, 7.227, 5.389], [7.412, 9.419, 5.142], [5.327, 6.59, 10.518], [0.273, 2.108, 10.724], [10.737, 3.135, 3.665], [6.079, 10.7, 8.739], [3.069, 6.43, 2.898], [8.761, 7.43, 8.518], [9.891, 3.809, 7.433]], "O": [[4.5, 2.802, 0.281], [9.638, 1.919, 5.701], [6.092, 4.406, 9.622], [5.252, 8.427, 4.668], [6.198, 2.898, 2.672], [3.461, 8.447, 6.649], [8.254, 9.709, 3.029], [0.807, 9.445, 4.952], [7.721, 5.901, 6.729], [2.174, 3.255, 4.434], [9.211, 9.752, 9.059], [6.498, 5.441, 1.909], [1.564, 0.844, 6.131], [2.948, 8.875, 2.237], [5.025, 10.76, 2.346], [2.282, 3.541, 9.748], [7.347, 1.142, 4.56], [0.369, 7.463, 2.971], [2.261, 2.782, 1.456], [3.825, 3.795, 6.291], [5.405, 8.303, 8.597], [3.863, 6.242, 8.279], [6.818, 4.821, 4.511], [5.314, 8.023, 1.677], [9.469, 2.736, 1.792], [9.536, 4.914, 5.087], [10.027, 4.142, 9.765], [4.423, 4.584, 3.401], [2.762, 8.358, 9.203], [9.301, 8.614, 6.518], [10.664, 6.374, 7.79], [5.418, 10.271, 6.497], [2.302, 5.889, 5.106], [5.142, 2.283, 8.505], [9.388, 5.842, 1.776], [7.947, 0.424, 6.999], [6.946, 2.029, 10.473], [3.389, 10.39, 4.801], [8.273, 7.093, 4.369], [0.933, 6.697, 0.554], [0.267, 1.803, 8.442], [7.527, 3.011, 6.712], [1.002, 5.029, 2.603], [7.34, 9.915, 0.106], [1.468, 0.712, 3.398], [1.606, 10.41, 10.642], [4.229, 9.754, 0.088], [1.356, 4.082, 6.822], [3.47, 0.061, 8.711], [7.553, 6.608, 10.34], [3.417, 5.227, 0.619], [9.666, 0.311, 0.637], [9.59, 8.529, 0.564]], "Si": [[0.161, 6.217, 1.897], [5.682, 2.856, 9.927], [4.389, 9.372, 5.63], [8.009, 1.675, 5.918], [1.779, 10.725, 4.811], [2.925, 9.897, 9.89], [8.95, 9.85, 10.654], [3.103, 3.654, 0.376], [4.412, 9.396, 1.709], [8.085, 5.683, 5.127], [6.005, 4.447, 3.092], [2.439, 4.351, 5.608], [3.926, 7.857, 8.083]]}}, "run_times": ["a learned potential's quench at 7 K/ps in LAMMPS, 4 melts to a run, 4 runs (401 atoms): 3,393 to 3,987 s each on 4 vCPUs (AMD EPYC).", "a learned potential's quench of 6 small cells in LAMMPS (84 atoms): 252 s on 4 vCPUs (AMD EPYC).", "r²SCAN relaxation, 6 runs (84 atoms): 30 to 91 s each on 16 vCPUs (AMD EPYC).", "r²SCAN single point, 6 runs (84 atoms): 10 to 13 s each on 16 vCPUs (AMD EPYC).", "HSE06 single point, 6 runs (84 atoms): 21 to 32 s each on 16 vCPUs (AMD EPYC)."]}